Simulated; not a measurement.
{"material": "P6₃mc ZnS(10-10) [4H polytype] on Fm-3m GeTe(111)", "family": "junctions of semiconductors and insulators", "design": {"substrate": "GeTe Fm-3m", "film": "ZnS P6_3mc", "fit": 1}, "method": "One abrupt interface between two stoichiometric slabs in vacuum, at 0 K, with the film strained to the substrate. Indices are on the axes of each space group's standard setting. Each crystal was relaxed beforehand in r²SCAN+rVV10 in VASP. The learned potential PET-MAD ranked its faces and endings, and with D3 chose the arrangement, and but for magnetic metals and some other magnets set the film's thinning and inner displacements and each slab's far face, which DFT holds as they are. r²SCAN+rVV10 in our DFT code (PAW, 480 eV, dipole correction) relaxed up to 6 Å on each side of the interface, and the same atoms of each slab alone, for up to three pairs of endings. The values are those of the pair with the highest work of separation less the cost of its two cuts, which is the potential's less what the bare slabs gain in DFT. Band edges are those of the unstrained bulk crystals in HSE06, plus any spin–orbit shift from r²SCAN in VASP, lined up by the atoms' potentials in each slab's middle, and followed to the interface along any field there.", "check_against_measurements": {"summary": "The valence offsets were compared with published measurements on 103 pairs, whatever face was measured, and the conduction offsets on 40, many of them derived from measured gaps. They were 0.91 and 0.93 eV off (root mean square). Half of the valence offsets were within 0.38 eV, but 19 missed by over 1 eV, and the worst by 3.9 eV. Sorted afterwards, those with a face that is said to be made neutral by a partly filled plane, or with a warning of a field, did no better than predicting no change, and those with a gap of over 6 eV were about 1.2 eV off. The work and the dipole are unchecked. About a fifth of the library was added after this comparison: most of its magnets, ordered alloys and semimetals, every crystal of over 24 atoms, and those with Pr, Nd or a noble gas.", "properties": {"valence offset": {"bar": "missed, with a mean error in a change of 0.92 eV, against a bar of 0.35 and 1.76 for predicting no change", "least_change_taken_as_resolved": "0.95 eV"}, "conduction offset": {"bar": "missed, with a mean error in a change of 0.70 eV, against a bar of 0.35 and 1.42 for predicting no change", "least_change_taken_as_resolved": "0.95 eV"}}}, "known_limit": "Our DFT code often warns that a k-mesh, which is shifted off Γ, lacks the crystal's symmetry. For 107 bulk crystals with that warning, the HSE06 gaps were within 0.1 eV of VASP's. Its effect on the slabs is untested.", "warnings": ["Spin–orbit coupling may close or invert GeTe's gap, which these edges don't allow for, so they may be out by a few tenths of an eV.", "Nothing tests how far the two crystals would react in time, or whether this interface could be grown. Other faces, endings or oxygen contents can give very different values."], "caution": "Some of these results are doubtful; see the notes after them.", "substrate": {"formula": "GeTe", "space_group": "Fm-3m", "lattice_lengths_A": [5.945, 5.945, 5.945], "face": "(111)", "cells_in_the_ending": 2, "outer_planes_before_relaxing": "Ge, Te₂ at 1.7 Å", "on_the_relaxed_bare_face": "each element's outermost atom lies at a depth of 0.0 Å for Ge and 1.3 Å for Te", "hse06_gap_eV": 0.28, "r2scan_rvv10_gap_without_spin_orbit_coupling_eV": 0.12, "spin_orbit_coupling_included": true, "bare_ionisation_energy_eV": 4.43, "bare_electron_affinity_eV": 4.15}, "film": {"formula": "ZnS", "space_group": "P6_3mc", "lattice_lengths_A": [3.796, 3.796, 12.425], "face": "(10-10)", "cells_in_the_ending": 1, "outer_planes_before_relaxing": "ZnS, Zn₂S₂ at 1.1 Å, ZnS at 2.2 Å", "on_the_relaxed_bare_face": "each element's outermost atom lies at a depth of 0.0 Å for S and 0.8 Å for Zn", "note": "The lattice lengths are the unstrained crystal's, and the bare levels the strained film's.", "hse06_gap_eV": 3.44, "r2scan_rvv10_gap_without_spin_orbit_coupling_eV": 2.73, "spin_orbit_coupling_included": true, "bare_ionisation_energy_eV": 6.86, "bare_electron_affinity_eV": 3.41}, "fit": "2 cells of ZnS(10-10) on 6 of GeTe(111), with [1-210] along [1-21], in 91.8 Å² and 180 atoms; the film is strained by +1.5% and −4.1% in the plane and +1.3% along its normal", "values": {"valence_offset_eV": -1.7, "conduction_offset_eV": 1.46, "work_of_separation_J_per_m2": 0.45, "shortest_distance_across_A": 2.42, "interface_dipole_eV": 0.72, "alignment": "straddling (type I), with the lower conduction edge in GeTe and the higher valence edge in GeTe"}, "standard_errors": {}, "definitions": {"valence_offset_eV": "The film's valence edge less the substrate's.", "conduction_offset_eV": "The film's conduction edge less the substrate's.", "work_of_separation_J_per_m2": "The energy to part the interface into two relaxed slabs, with the film still strained.", "shortest_distance_across_A": "The shortest distance between an atom of the substrate and one of the film.", "interface_dipole_eV": "How far joining raises the film's levels against the substrate's, from where a common vacuum level puts them."}, "search": ["the learned potential PET-MAD, with D3's dispersion, relaxed 32 placings, and has a work of separation of 0.52 J/m² for this one", "GeTe(111) is made neutral by a partly filled outer plane, and ends, before relaxing and in 2 cells of its face, in Ge, Te₂ at 1.7 Å", "ZnS ends, before relaxing and in one cell of its face, in ZnS, Zn₂S₂ at 1.1 Å, ZnS at 2.2 Å", "this ZnS is the 4H polytype, with four planes of anions to a repeat"], "other_endings": [], "bonding": "shortest distance across 2.42 Å (Zn–Ge, the film's atom first); contacts within 1.17 times their covalent radii and 0.7 Å of both atoms' shortest: Zn–Ge 2.2 per nm² at 2.42–2.63 Å, S–Ge 1.1 per nm² at 2.43 Å", "structure": {"cell_A": [[0.0, 7.281, 0.0], [-12.611, 0.0, 0.0], [0.0, 0.0, 57.6]], "symbols": "Ge Te Te Ge Ge Te Te Ge Ge Te Te Ge Ge Te Te Ge Ge Te Te Ge Ge Te Te Ge Ge Te Te Ge Ge Te Te Ge Ge Te Te Ge Ge Te Te Ge Ge Te Te Ge Ge Te Te Ge Ge Te Te Ge Ge Te Te Ge Ge Te Te Ge Ge Te Te Ge Ge Te Te Ge Ge Te Te Ge Ge Te Te Ge Ge Te Te Ge Ge Te Te Ge Zn S Zn Zn S S Zn S Zn S Zn Zn S S Zn S Zn S Zn Zn S S Zn S Zn S Zn Zn S S Zn S Zn S Zn Zn S S Zn S Zn S Zn Zn S S Zn S Zn S Zn Zn S S Zn S Zn S Zn Zn S S Zn S Zn S Zn Zn S S Zn S Zn S Zn Zn S S Zn S Zn S Zn Zn S S Zn S Zn S Zn Zn S S Zn S", "substrate_atoms": 84, "positions_from_the_learned_potential_A": [[-6.29, 6.06, 6.6], [-8.39, 4.82, 7.97], [-6.3, 1.15, 7.99], [-8.4, 0.04, 9.53], [-6.3, 3.71, 10.04], [-6.3, 6.01, 11.59], [-8.4, 2.41, 11.51], [-6.31, 1.21, 13.28], [-4.2, 4.85, 13.28], [-8.41, 7.28, 14.99], [-6.31, 3.64, 14.99], [-8.41, 2.43, 16.71], [-6.31, 6.07, 16.71], [-6.31, 1.21, 18.42], [-4.2, 4.85, 18.42], [-6.31, 3.64, 20.14], [-8.41, 7.28, 20.14], [-8.41, 2.43, 21.86], [-6.31, 6.07, 21.86], [-8.41, 4.85, 23.57], [-6.31, 1.21, 23.57], [-6.34, 3.66, 25.29], [-8.4, 0.01, 25.36], [-6.31, 6.04, 26.79], [-8.42, 2.46, 27.55], [-8.6, 5.01, 28.96], [-6.28, 1.24, 28.87], [-6.03, 3.57, 30.38], [-2.09, 6.06, 6.6], [-4.19, 4.82, 7.97], [-2.1, 1.15, 7.99], [-4.2, 0.04, 9.53], [-2.1, 3.71, 10.04], [-2.1, 6.01, 11.59], [-4.2, 2.41, 11.51], [-2.1, 1.21, 13.28], [-0.0, 4.85, 13.28], [-4.2, 7.28, 14.99], [-2.1, 3.64, 14.99], [-4.2, 2.43, 16.71], [-2.1, 6.07, 16.71], [-2.1, 1.21, 18.42], [-0.0, 4.85, 18.42], [-2.1, 3.64, 20.14], [-4.2, 7.28, 20.14], [-4.2, 2.43, 21.86], [-2.1, 6.07, 21.86], [-4.2, 4.85, 23.57], [-2.1, 1.21, 23.57], [-2.09, 3.67, 25.24], [-4.24, 7.25, 25.3], [-2.11, 6.02, 26.69], [-4.3, 2.36, 27.2], [-4.11, 4.83, 28.68], [-2.13, 1.17, 28.69], [-2.03, 3.58, 29.76], [-10.49, 6.06, 6.6], [-12.6, 4.82, 7.97], [-10.5, 1.15, 7.99], [-12.6, 0.04, 9.53], [-10.5, 3.71, 10.04], [-10.51, 6.01, 11.59], [-12.61, 2.41, 11.51], [-10.51, 1.21, 13.28], [-8.41, 4.85, 13.28], [0.0, 7.28, 14.99], [-10.51, 3.64, 14.99], [0.0, 2.43, 16.71], [-10.51, 6.07, 16.71], [-10.51, 1.21, 18.42], [-8.41, 4.85, 18.42], [-10.51, 3.64, 20.14], [0.0, 7.28, 20.14], [0.0, 2.43, 21.86], [-10.51, 6.07, 21.86], [0.0, 4.85, 23.57], [-10.51, 1.21, 23.57], [-10.51, 3.73, 25.26], [-0.05, 0.06, 25.27], [-10.35, 5.92, 26.92], [-12.57, 2.3, 27.27], [-0.04, 5.05, 28.78], [-10.6, 1.52, 29.31], [-10.69, 4.0, 30.35], [-8.68, 4.74, 50.27], [-10.7, 4.73, 51.0], [-11.55, 6.55, 49.87], [-5.29, 6.55, 49.07], [-1.21, 6.55, 49.8], [-7.45, 6.56, 49.66], [-1.65, 1.09, 48.58], [-4.19, 1.09, 48.46], [-8.34, 6.56, 47.4], [-10.62, 6.55, 47.56], [-11.37, 4.73, 46.34], [-5.07, 4.73, 46.27], [-1.09, 4.74, 46.33], [-7.4, 4.74, 46.33], [-1.9, 6.56, 45.19], [-4.23, 6.55, 45.17], [-8.2, 4.75, 44.14], [-10.54, 4.73, 44.16], [-11.36, 6.55, 43.0], [-5.05, 6.55, 42.99], [-1.08, 6.56, 43.01], [-7.38, 6.56, 42.99], [-1.9, 1.1, 41.86], [-4.23, 1.09, 41.84], [-8.2, 6.57, 40.81], [-10.54, 6.55, 40.83], [-11.36, 4.73, 39.67], [-5.05, 4.73, 39.66], [-1.08, 4.74, 39.68], [-7.38, 4.74, 39.65], [-1.9, 6.56, 38.53], [-4.23, 6.55, 38.51], [-8.2, 4.75, 37.48], [-10.54, 4.73, 37.5], [-11.34, 6.53, 36.32], [-5.1, 6.57, 36.36], [-1.06, 6.61, 36.35], [-7.42, 6.57, 36.31], [-1.98, 1.13, 35.23], [-4.29, 1.09, 35.18], [-8.14, 6.59, 34.06], [-10.55, 6.44, 34.08], [-11.27, 4.61, 32.81], [-5.2, 4.84, 33.17], [-1.03, 4.83, 33.09], [-7.47, 4.74, 32.94], [-2.27, 6.59, 32.38], [-4.38, 6.53, 31.82], [-8.68, 1.1, 50.27], [-10.7, 1.09, 51.0], [-11.55, 2.91, 49.87], [-5.29, 2.91, 49.07], [-1.21, 2.91, 49.8], [-7.45, 2.92, 49.66], [-1.65, 4.73, 48.58], [-4.19, 4.73, 48.46], [-8.34, 2.92, 47.4], [-10.62, 2.91, 47.56], [-11.37, 1.09, 46.34], [-5.07, 1.09, 46.27], [-1.09, 1.1, 46.33], [-7.4, 1.1, 46.33], [-1.9, 2.92, 45.19], [-4.23, 2.91, 45.17], [-8.2, 1.1, 44.14], [-10.54, 1.09, 44.16], [-11.36, 2.91, 43.0], [-5.05, 2.91, 42.99], [-1.08, 2.92, 43.01], [-7.38, 2.92, 42.99], [-1.9, 4.74, 41.86], [-4.23, 4.73, 41.84], [-8.2, 2.92, 40.81], [-10.54, 2.91, 40.83], [-11.36, 1.09, 39.67], [-5.05, 1.09, 39.66], [-1.08, 1.1, 39.68], [-7.38, 1.1, 39.65], [-1.9, 2.92, 38.53], [-4.23, 2.91, 38.51], [-8.2, 1.1, 37.48], [-10.54, 1.09, 37.5], [-11.36, 2.92, 36.35], [-5.08, 2.91, 36.35], [-1.07, 2.92, 36.35], [-7.4, 2.92, 36.33], [-1.9, 4.77, 35.27], [-4.22, 4.75, 35.26], [-8.08, 2.88, 34.09], [-10.52, 2.9, 34.17], [-11.55, 1.05, 33.46], [-5.3, 0.97, 33.04], [-1.15, 1.19, 32.98], [-7.55, 1.1, 32.82], [-2.13, 3.09, 32.1], [-4.41, 2.89, 32.09]], "relaxed_positions_A": [[-6.29, 6.06, 6.6], [-8.39, 4.82, 7.97], [-6.3, 1.15, 7.99], [-8.4, 0.04, 9.53], [-6.3, 3.71, 10.04], [-6.3, 6.01, 11.59], [-8.4, 2.41, 11.51], [-6.31, 1.21, 13.28], [-4.2, 4.85, 13.28], [-8.41, 7.28, 14.99], [-6.31, 3.64, 14.99], [-8.41, 2.43, 16.71], [-6.31, 6.07, 16.71], [-6.31, 1.21, 18.42], [-4.2, 4.85, 18.42], [-6.31, 3.64, 20.14], [-8.41, 7.28, 20.14], [-8.41, 2.43, 21.86], [-6.31, 6.07, 21.86], [-8.41, 4.85, 23.57], [-6.31, 1.21, 23.57], [-6.34, 3.67, 25.31], [-8.42, 0.04, 25.37], [-6.3, 6.08, 26.77], [-8.43, 2.47, 27.55], [-8.59, 5.03, 28.94], [-6.29, 1.24, 28.86], [-6.01, 3.57, 30.34], [-2.09, 6.06, 6.6], [-4.19, 4.82, 7.97], [-2.1, 1.15, 7.99], [-4.2, 0.04, 9.53], [-2.1, 3.71, 10.04], [-2.1, 6.01, 11.59], [-4.2, 2.41, 11.51], [-2.1, 1.21, 13.28], [0.0, 4.85, 13.28], [-4.2, 7.28, 14.99], [-2.1, 3.64, 14.99], [-4.2, 2.43, 16.71], [-2.1, 6.07, 16.71], [-2.1, 1.21, 18.42], [0.0, 4.85, 18.42], [-2.1, 3.64, 20.14], [-4.2, 7.28, 20.14], [-4.2, 2.43, 21.86], [-2.1, 6.07, 21.86], [-4.2, 4.85, 23.57], [-2.1, 1.21, 23.57], [-2.08, 3.65, 25.24], [-4.24, 7.27, 25.28], [-2.11, 6.06, 26.68], [-4.31, 2.37, 27.2], [-4.12, 4.84, 28.66], [-2.12, 1.15, 28.66], [-2.01, 3.58, 29.7], [-10.49, 6.06, 6.6], [-12.6, 4.82, 7.97], [-10.5, 1.15, 7.99], [-12.6, 0.04, 9.53], [-10.5, 3.71, 10.04], [-10.51, 6.01, 11.59], [-12.61, 2.41, 11.51], [-10.51, 1.21, 13.28], [-8.41, 4.85, 13.28], [0.0, 7.28, 14.99], [-10.51, 3.64, 14.99], [0.0, 2.43, 16.71], [-10.51, 6.07, 16.71], [-10.51, 1.21, 18.42], [-8.41, 4.85, 18.42], [-10.51, 3.64, 20.14], [0.0, 7.28, 20.14], [0.0, 2.43, 21.86], [-10.51, 6.07, 21.86], [0.0, 4.85, 23.57], [-10.51, 1.21, 23.57], [-10.51, 3.69, 25.26], [0.0, 0.08, 25.31], [-10.36, 5.92, 26.88], [-12.58, 2.32, 27.24], [-0.03, 5.06, 28.71], [-10.61, 1.52, 29.28], [-10.69, 4.0, 30.29], [-8.68, 4.74, 50.25], [-10.7, 4.73, 50.98], [-11.55, 6.55, 49.85], [-5.29, 6.55, 49.05], [-1.21, 6.55, 49.78], [-7.45, 6.56, 49.64], [-1.65, 1.09, 48.56], [-4.19, 1.09, 48.44], [-8.34, 6.56, 47.38], [-10.62, 6.55, 47.54], [-11.37, 4.73, 46.32], [-5.07, 4.73, 46.25], [-1.09, 4.74, 46.31], [-7.4, 4.74, 46.31], [-1.9, 6.56, 45.17], [-4.23, 6.55, 45.15], [-8.2, 4.74, 44.12], [-10.54, 4.73, 44.14], [-11.36, 6.55, 42.98], [-5.05, 6.55, 42.97], [-1.08, 6.56, 42.99], [-7.38, 6.56, 42.97], [-1.9, 1.1, 41.84], [-4.23, 1.09, 41.82], [-8.2, 6.56, 40.79], [-10.54, 6.55, 40.81], [-11.36, 4.72, 39.65], [-5.05, 4.73, 39.64], [-1.08, 4.74, 39.66], [-7.38, 4.74, 39.63], [-1.9, 6.56, 38.51], [-4.23, 6.55, 38.49], [-8.2, 4.74, 37.46], [-10.54, 4.73, 37.48], [-11.33, 6.53, 36.29], [-5.1, 6.57, 36.34], [-1.06, 6.61, 36.33], [-7.42, 6.56, 36.29], [-1.98, 1.13, 35.21], [-4.29, 1.09, 35.16], [-8.15, 6.58, 34.04], [-10.55, 6.43, 34.05], [-11.28, 4.6, 32.78], [-5.21, 4.84, 33.13], [-1.03, 4.82, 33.06], [-7.48, 4.73, 32.9], [-2.26, 6.58, 32.35], [-4.38, 6.54, 31.8], [-8.68, 1.1, 50.25], [-10.7, 1.09, 50.98], [-11.55, 2.91, 49.85], [-5.29, 2.91, 49.05], [-1.21, 2.91, 49.78], [-7.45, 2.92, 49.64], [-1.65, 4.73, 48.56], [-4.19, 4.73, 48.44], [-8.34, 2.92, 47.38], [-10.62, 2.91, 47.54], [-11.37, 1.09, 46.32], [-5.07, 1.09, 46.25], [-1.09, 1.1, 46.31], [-7.4, 1.09, 46.31], [-1.9, 2.92, 45.17], [-4.23, 2.91, 45.15], [-8.2, 1.1, 44.12], [-10.54, 1.09, 44.14], [-11.36, 2.9, 42.98], [-5.05, 2.91, 42.97], [-1.08, 2.92, 42.99], [-7.38, 2.92, 42.97], [-1.9, 4.74, 41.84], [-4.23, 4.73, 41.82], [-8.2, 2.92, 40.79], [-10.54, 2.91, 40.81], [-11.36, 1.08, 39.65], [-5.05, 1.09, 39.64], [-1.08, 1.1, 39.66], [-7.38, 1.1, 39.63], [-1.9, 2.92, 38.51], [-4.23, 2.91, 38.49], [-8.2, 1.1, 37.46], [-10.54, 1.09, 37.48], [-11.35, 2.92, 36.33], [-5.08, 2.91, 36.33], [-1.07, 2.92, 36.33], [-7.4, 2.92, 36.31], [-1.9, 4.77, 35.25], [-4.22, 4.75, 35.23], [-8.08, 2.88, 34.06], [-10.52, 2.9, 34.14], [-11.53, 1.05, 33.42], [-5.29, 0.98, 33.01], [-1.14, 1.19, 32.95], [-7.54, 1.09, 32.8], [-2.13, 3.08, 32.06], [-4.41, 2.91, 32.05]], "largest_force_eV_per_A": 0.056}, "notes_on_the_results": {"warnings": ["GeTe's bare levels, and so the dipole, are those of its partly filled plane, and may be far from a real surface's. So may the line-up, where the crystals hardly bond."]}, "run_times": ["structure search with the learned potential PET-MAD and D3 (180 atoms): 237 s on 16 vCPUs (Intel Xeon).", "r²SCAN+rVV10 potentials and edges of a bulk crystal in our DFT code, 2 runs (2 to 8 atoms): 3 to 7 s each on 16 vCPUs (AMD EPYC).", "HSE06 band edges of a bulk crystal in our DFT code, 2 runs (2 to 8 atoms): 5 to 20 s each on 16 vCPUs (AMD EPYC, Intel Xeon).", "r²SCAN+rVV10 relaxation of a slab in our DFT code, 3 runs (84 to 180 atoms): 49 to 294 s each on 16 vCPUs (AMD EPYC).", "r²SCAN+rVV10 single point of a slab in our DFT code, 3 runs (84 to 180 atoms): 35 to 274 s each on 16 vCPUs (AMD EPYC)."]}